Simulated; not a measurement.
{"title": "Diffusion of He through NiSi, as an interstitial", "series": ["He in silicides, between the sites", "Light impurities in NiSi, between the sites"], "method": "Plane-wave PAW DFT in VASP 6.6.1, in a neutral periodic cell of the ideal crystal, of fixed size, with no spin–orbit coupling. The supercells have no spin, though PBEsol tested the guest's main structures for a moment. The learned potentials PET-MAD-S 1.6 and PET-OMAD-S 1.0 proposed structures and shaped the optimiser's steps, and give none of the values. r²SCAN relaxed them with quicker settings: a coarse 2×2×2 k-mesh, a smearing of 0.2 eV, a cutoff of 400 eV, and softer PAW datasets, some with fewer semicore shells. Those also gave the guest's force constants, by central differences with the host held still. Its final energies are single points at 500 eV, with the recommended or harder datasets, on a 5×5×5 mesh in the coarse mesh's density (Harris's energy), extrapolated from a smearing of 0.1 eV to none. For those each structure was given any symmetry that it had within 0.1 Å, and stretched to those datasets' lattice, which was relaxed at 800 eV. r²SCAN+rVV10, PBEsol and RPBE gave single points at those structures on the coarse mesh, stretched to each one's own lattice (for r²SCAN+rVV10 only to first order, by the pressure), and take r²SCAN's correction for the mesh and its force constants. Each relaxed its own gases and elements.", "search": "Between them the potentials found 26 forms and tried 109 paths. r²SCAN's runs on those that could matter numbered 49 for single points, 1 for relaxations and 6 for searches for saddles. Each new saddle that converged was followed down to its ends. Twenty random cases were searched again, harder and from another seed but with the same potentials. They gave no path that was over 0.02 eV (1%) lower. The guest may push out a host atom that stays near, but the crystal has no other defect. In a real film, grain boundaries are often much faster than the lattice.", "definitions": "A migration barrier is the highest saddle of the lowest path found on which the guest can travel without end in those directions, over its lowest form. Directions are on the conventional cell's three axes. The diffusivity is a lone interstitial's, from harmonic transition-state theory for each hop found, summed over the crystal's network of them. It counts only the guest's own vibrations, and leaves out the host's, tunnelling, recrossing, expansion, melting and changes of phase. The theory fails where a barrier is under a few kT, and an error of 0.1 eV is 0.75 decades at 400 °C. The activation energy and D₀ are those of the tangent to ln D against 1/kT. The permeability is the interstitials' steady flux times a film's thickness, with 1 bar of each named gas on one side and no guest on the other. It assumes a dilute solution, surfaces in equilibrium with the gases, and that no compound of the guest forms, so under a reactive gas it's only a coefficient, to be scaled down to the guest's real activity. A relaxation volume is the defect's swelling of the crystal at a fixed shape: the rise in the cell's pressure times its volume, over the bulk modulus for an even scaling of the perfect crystal. A free crystal's can differ much where the crystal is anisotropic or its atoms shift under pressure, and a small one even in sign. The strain energy is roughly what the even swelling would release, and hasn't been taken off.", "known_errors": "We found no sound measurement for this sort of guest and host, so these values are unchecked. In tests, a still finer mesh moved barriers by up to 0.04 eV (3%) in eight cases, harder datasets at 600 eV by up to 0.01 eV (1%) in six, and a self-consistent density by as much in five. The fine mesh's own correction can be 0.2 eV (about 10%), so the path that the coarse one chose may not be quite the lowest. The cell's size wasn't tested. Relaxation volumes come from the coarse mesh, and were up to 12% off for five interstitials, and probably about 20% for copper's vacancy, though one doubtful test gave 50%. A hop that seemed to lie well under the highest had only one single point, which can miss its top.", "host": {"name": "NiSi", "structure": "MnP type", "space_group": "Pnma (62)", "r²SCAN lattice constants, Å": [5.109, 3.343, 5.572], "r²SCAN bulk modulus, under a uniform stretch with no relaxation, GPa": 191, "supercell": "96 sites, about 11 Å or more from their images", "formation energy, eV per atom": {"r²SCAN": -0.48, "r²SCAN+rVV10": -0.49, "PBEsol": -0.59, "RPBE": -0.47}, "r²SCAN mean Bader charges, e": {"Ni": -0.55, "Si": 0.55}}, "traps": "In r²SCAN, the Ni vacancy binds this guest by 1.76 eV. In r²SCAN, the Si vacancy binds this guest by 2.51 eV. With vacancies in equilibrium, r²SCAN has at most about 10^-7 of the guests as interstitials at 400 °C. So a measured diffusivity would be that much lower, unless the guest moves faster with vacancies, which wasn't calculated. Such traps lower the effective diffusivity, but not the steady permeation by interstitials.", "values": {"migration barrier along [0 1 0], eV": {"static": {"r²SCAN": 0.85, "r²SCAN+rVV10": 0.9, "PBEsol": 1.05, "RPBE": 0.84}, "with zero-point energies": {"r²SCAN": 0.8, "r²SCAN+rVV10": 0.84, "PBEsol": 0.99, "RPBE": 0.79}}, "migration barrier in all three dimensions, eV": {"static": {"r²SCAN": 1.04, "r²SCAN+rVV10": 1.11, "PBEsol": 1.29, "RPBE": 1.02}, "with zero-point energies": {"r²SCAN": 0.98, "r²SCAN+rVV10": 1.05, "PBEsol": 1.23, "RPBE": 0.97}}, "agreement": "r²SCAN, r²SCAN+rVV10, PBEsol and RPBE put the lowest static barrier from 0.84 to 1.05 eV, a spread of 25% of r²SCAN's value.", "diffusivity in the fastest direction": {"direction, in r²SCAN at 400 °C": "along [0 1 0]", "log₁₀ D, with D in m²/s": {"100 °C": {"r²SCAN": -17.1, "r²SCAN+rVV10": -17.8, "PBEsol": -19.8, "RPBE": -17.0}, "400 °C": {"r²SCAN": -12.1, "r²SCAN+rVV10": -12.5, "PBEsol": -13.6, "RPBE": -12.0}, "800 °C": {"r²SCAN": -9.7, "r²SCAN+rVV10": -9.9, "PBEsol": -10.6, "RPBE": -9.6}}, "activation energy at 400 °C, eV": {"r²SCAN": 0.85, "r²SCAN+rVV10": 0.89, "PBEsol": 1.04, "RPBE": 0.84}, "log₁₀ D₀ at 400 °C, with D₀ in m²/s": {"r²SCAN": -5.7, "r²SCAN+rVV10": -5.8, "PBEsol": -5.8, "RPBE": -5.7}}, "diffusivity in the slowest direction": {"direction, in r²SCAN at 400 °C": "along [1 0 0]", "log₁₀ D, with D in m²/s": {"100 °C": {"r²SCAN": -19.5, "r²SCAN+rVV10": -20.3, "PBEsol": -22.7, "RPBE": -19.5}, "400 °C": {"r²SCAN": -13.5, "r²SCAN+rVV10": -13.9, "PBEsol": -15.1, "RPBE": -13.5}, "800 °C": {"r²SCAN": -10.7, "r²SCAN+rVV10": -11.0, "PBEsol": -11.7, "RPBE": -10.7}}, "activation energy at 400 °C, eV": {"r²SCAN": 1.0, "r²SCAN+rVV10": 1.06, "PBEsol": 1.24, "RPBE": 1.0}, "log₁₀ D₀ at 400 °C, with D₀ in m²/s": {"r²SCAN": -6.0, "r²SCAN+rVV10": -6.0, "PBEsol": -5.9, "RPBE": -6.0}}, "log₁₀ of the permeability in the fastest direction, in atoms m⁻¹ s⁻¹": {"under He": {"100 °C": {"r²SCAN": -49.6, "r²SCAN+rVV10": -50.1, "PBEsol": -48.3, "RPBE": -47.4}, "400 °C": {"r²SCAN": -20.2, "r²SCAN+rVV10": -20.5, "PBEsol": -19.6, "RPBE": -19.0}, "800 °C": {"r²SCAN": -6.6, "r²SCAN+rVV10": -6.8, "PBEsol": -6.2, "RPBE": -5.8}}}}, "the lowest form, in r²SCAN": {"form": "The guest lies 1.88 Å from the nearest site, which is one of Si.", "guest's nearest atoms' distances, Å": {"Si": [2.03, 2.09, 2.09, 2.21], "Ni": [2.11, 2.3, 2.3, 2.42, 2.42, 2.55]}, "guest's Bader charge, e": -0.16, "guest's Bader volume, Å³": 3.6, "quanta of the guest's vibrations, meV": [75, 90, 94], "relaxation volume, Å³": 6.9, "strain energy of the fixed cell, eV": 0.02, "atoms around the guest (x y z from it, Å)": "Si -0.47 0.00 -1.97; Si 0.33 1.79 1.02; Si 0.33 -1.79 1.02; Ni -1.32 0.00 1.64; Si 2.21 0.00 0.02; Ni -1.37 1.75 -0.59; Ni -1.37 -1.75 -0.59; Ni 1.20 1.70 -1.24; Ni 1.20 -1.70 -1.24; Ni 1.27 0.00 2.22; Si -2.90 0.00 0.01"}, "the highest saddle for travel along [0 1 0], in r²SCAN": {"on a hop in which": "the guest moves 1.74 Å and an atom of Si moves 1.33 Å", "form": "The guest lies 1.1 Å from the nearest site, which is one of Si. Site with no atom of its own within 0.7 Å: Si (1.1 Å from the guest). An atom of Si (2.1 Å from the guest) lies off the sites, or shares one.", "guest's nearest atoms' distances, Å": {"Ni": [2.02, 2.08, 2.32, 2.62], "Si": [2.1, 2.27, 2.39]}, "guest's Bader charge, e": -0.12, "guest's Bader volume, Å³": 4.3, "quanta of the guest's vibrations across the path, meV": [64, 86], "relaxation volume, Å³": 10.1, "strain energy of the fixed cell, eV": 0.05, "atoms around the guest (x y z from it, Å)": "Ni -1.63 -0.82 -0.88; Ni 1.12 -0.74 -1.58; Si -0.06 -0.78 1.95; Si 2.07 0.92 -0.16; Ni -1.50 0.99 1.47; Si -0.61 0.88 -2.14; Ni 1.15 1.06 2.10; Si 0.15 2.57 0.74; Ni -1.53 2.52 -0.77; Si 1.91 -2.38 -0.16; Ni 1.02 2.50 -1.44; Si -0.50 -2.41 -2.01; Ni -1.45 -2.49 1.39; Si -3.11 0.89 -0.16"}, "the highest saddle for travel in all three dimensions, in r²SCAN": {"on a hop in which": "the guest moves 2.06 Å and an atom of Si moves 1.51 Å", "form": "The guest lies 1.29 Å from the nearest site, which is one of Si. Site with no atom of its own within 0.7 Å: Si (1.3 Å from the guest). An atom of Si (2.1 Å from the guest) lies off the sites, or shares one.", "guest's nearest atoms' distances, Å": {"Ni": [1.77, 2.28], "Si": [2.09]}, "guest's Bader charge, e": -0.11, "guest's Bader volume, Å³": 4.2, "quanta of the guest's vibrations across the path, meV": [59, 89], "relaxation volume, Å³": 12.6, "strain energy of the fixed cell, eV": 0.08, "atoms around the guest (x y z from it, Å)": "Ni -1.17 0.85 1.03; Si 0.54 -2.01 -0.14; Ni -1.24 -1.34 -1.37; Si 0.59 2.27 0.34; Ni 1.59 0.62 1.66; Si 2.36 0.52 -0.58; Si -0.23 0.50 -2.50; Ni 1.44 -1.14 -1.96; Ni -1.13 2.21 -1.21; Si -2.70 0.54 -0.64; Si -1.99 -1.05 2.12; Si -0.16 0.57 3.10; Ni -1.16 -2.82 0.93; Ni 1.40 2.17 -1.88"}, "path": {"about": "These hops can be repeated without end, with any steps between forms that differ by under 0.35 Å, which are taken to have no barrier and aren't listed. Energies here are r²SCAN's with the quicker settings, which can be 0.1 eV or more off, over form A, which is the lowest. A form with no energy wasn't fully relaxed in DFT, and its shape may be a learned potential's.", "forms": {"A": {"energy, eV": 0.0, "form": "The guest lies 1.88 Å from the nearest site, which is one of Si.", "guest's nearest atoms' distances, Å": {"Si": [2.03, 2.09, 2.09, 2.21], "Ni": [2.11, 2.3, 2.3, 2.42, 2.42, 2.55]}}, "B": {"energy, eV": null, "form": "The guest is on a site of Si, 0.63 Å from its centre. An atom of Si (2.0 Å from the guest) lies off the sites, or shares one.", "guest's nearest atoms' distances, Å": {"Ni": [1.93, 2.14], "Si": [2.02, 2.45, 2.47]}}}, "hops": [{"from": "A", "to": "B", "in which": "the guest moves 1.74 Å and an atom of Si moves 1.33 Å", "top, eV": 0.84}, {"from": "B", "to": "A", "in which": "the guest moves 1.74 Å and an atom of Si moves 1.33 Å", "top, eV": 0.84}]}, "run_times": ["a perfect crystal, relaxed in r²SCAN in VASP, 4 runs (1 to 8 atoms): 64 to 976 s each on 32 vCPUs (AMD EPYC, Intel Xeon).", "a perfect crystal, relaxed in PBEsol in VASP, 3 runs (1 to 8 atoms): 35 to 882 s each on 32 vCPUs (AMD EPYC, Intel Xeon).", "a perfect crystal, relaxed in RPBE in VASP, 3 runs (1 to 8 atoms): 33 to 1,000 s each on 32 vCPUs (AMD EPYC, Intel Xeon).", "a perfect crystal, relaxed in r²SCAN+rVV10 in VASP, 3 runs (1 to 8 atoms): 77 to 1,468 s each on 32 vCPUs (AMD EPYC, Intel Xeon).", "a reference gas, relaxed in r²SCAN in VASP, with its vibrations (1 atoms): 48 s on 16 vCPUs (AMD EPYC).", "a reference gas, relaxed in PBEsol in VASP, with its vibrations (1 atoms): 33 s on 16 vCPUs (AMD EPYC).", "a reference gas, relaxed in RPBE in VASP, with its vibrations (1 atoms): 43 s on 16 vCPUs (AMD EPYC).", "a reference gas, relaxed in r²SCAN+rVV10 in VASP, with its vibrations (1 atoms): 65 s on 16 vCPUs (AMD EPYC).", "single points in r²SCAN and r²SCAN+rVV10 in VASP, with Bader charges by critic2, and r²SCAN's levels on the fine mesh, 6 runs (96 to 97 atoms): 2,544 to 3,970 s each on 32 vCPUs (AMD EPYC, Intel Xeon).", "a PBEsol single point in VASP, on the coarse mesh, 6 runs (96 to 97 atoms): 374 to 620 s each on 16 vCPUs (AMD EPYC, Intel Xeon).", "a RPBE single point in VASP, on the coarse mesh, 6 runs (96 to 97 atoms): 481 to 741 s each on 16 vCPUs (AMD EPYC, Intel Xeon).", "a search for forms and paths with the learned potential PET-MAD-S 1.6, which only proposes structures (97 atoms): 1,383 s on 8 vCPUs (AMD EPYC).", "a search for forms and paths with the learned potential PET-OMAD-S 1.0, which only proposes structures (97 atoms): 537 s on 8 vCPUs (AMD EPYC).", "the choice of the next runs, with any further paths from the learned potential PET-MAD-S 1.6, 6 runs: 2 to 4 s each on 4 vCPUs (AMD EPYC).", "a r²SCAN single point in VASP, to screen a proposed structure, 49 runs (97 atoms): 459 to 1,169 s each on 16 vCPUs (AMD EPYC, Intel Xeon).", "a r²SCAN relaxation in VASP, with the guest's force constants (97 atoms): 1,817 s on 32 vCPUs (AMD EPYC).", "a r²SCAN search for a saddle in VASP, with the guest's force constants and a descent to its ends, 5 runs (97 atoms): 1,264 to 6,311 s each on 32 vCPUs (AMD EPYC, Intel Xeon).", "a r²SCAN search for a saddle in VASP, from an elastic band, with the guest's force constants and a descent to its ends (97 atoms): 4,687 s on 32 vCPUs (AMD EPYC).", "PBEsol single points in VASP, with and without spin, 2 runs (97 atoms): 780 to 1,399 s each on 16 vCPUs (AMD EPYC, Intel Xeon)."]}